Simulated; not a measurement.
{"formula": "Ta3CoAl2N", "space_group": "Fd-3m", "property": "magnetic ground state among collinear orders", "method": {"name": "r²SCAN", "program": "dft", "known_error": "On metals of V to Ni other than oxides and halides in our tests, it told rightly whether a magnet has a net moment or is an antiferromagnet in 82 of 96, made strong magnets' net moments 14% too large on average, and gave moments to 13 of 22 that have no magnetic order. Its competing phases and elements may have used any of our builds. Put on one zero, their energies agreed within 0.13 meV per atom in nine of ten, but about one magnetic run in fifty ended in another state."}, "notes": ["The moments are spins alone, and a site's is that within a sphere whose radius is about 0.4 of its atom's shortest bond.", "The values with spin–orbit coupling rest on a further run, with no atom moved and the spins started along c. All the others leave it out.", "Plain r²SCAN's moments in the antiferromagnetic metals that we tested were about right where the measured ones are large, but 1 to 2 μB too high where those are about 2 μB or less. Plain r²SCAN also gives moments, small or large, to many metals that have no magnetic order."], "caution": "Some of these results are doubtful; see the notes after them.", "structure": {"origin_choice": 2, "cell": {"a": 11.476}, "sites": [["Ta", "48f", 0.4353, 0.125, 0.125], ["Co", "16c", 0, 0, 0], ["Al", "32e", 0.2071, 0.2071, 0.2071], ["N", "16d", 0.5, 0.5, 0.5]], "relaxed_in": "r²SCAN", "starting_structure": "a guess, made by putting other elements into another crystal's structure, and relaxing or resizing it with learned potentials"}, "values": {"magnetic_order": "antiferromagnetic", "kind_of_order_is_decided_in_this_method": true, "net_moment_μB_per_formula_unit": 0.0, "site_moments_μB": {"Ta": [0.05, -0.05, 0.0], "Co": [0.88, -0.88]}, "with_spin_orbit": {"sizes_of_spin_moments_μB": {"Co": 0.89}}, "without_it_on_the_same_k_points": {"sizes_of_spin_moments_μB": {"Co": 0.91}}, "list_of_orders": [{"order": "parallel spins", "energy_meV_per_magnetic_atom": -22}, {"order": "the ground state's order (spins opposed in 2/3 of the Co–Co pairs at 4.05 Å and 1/3 at 7.02 Å)", "energy_meV_per_magnetic_atom": -20}, {"order": "spins opposed in 7/12 of the Co–Co pairs at 4.05 Å and half at 7.02 Å", "energy_meV_per_magnetic_atom": -14.7}, {"order": "spins opposed in 2/3 of the Co–Co pairs at 4.05 Å and 2/3 at 7.02 Å", "energy_meV_per_magnetic_atom": -13.6}, {"order": "no moments", "energy_meV_per_magnetic_atom": 0}]}, "ground_state": {"method": "r²SCAN", "program": "dft", "energy_above_hull_meV_per_atom": 0}, "notes_on_the_results": {"notes": ["By their coarse meshes of k-points, the list's energies can be several meV off.", "Spins are opposed in 2/3 of the Co–Co pairs at 4.06 Å.", "This is the lowest state found from 11 collinear starts. The list's distances and energies, per Co, are from rougher runs with fewer k-points, on the structure relaxed from parallel spins. With the two compared states relaxed and with the full k-points, this state lies 10.5 meV per Co below parallel spins. The list leaves out further states, from −11.0 up."]}}